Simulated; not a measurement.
{"formula": "Y6MnSn2S14", "space_group": "P3", "property": "orbital make-up of the electronic states", "method": {"name": "r²SCAN, with Löwdin's projections of the states", "program": "our DFT code", "known_error": "In our tests on 61 crystals, our DFT code and VASP agreed within 0.05 eV on a centre and 1 point on a share nine times in ten, but another choice of orbitals often changes a share by 10 to 60% of itself, and typically moves a centre by 0.1 eV, or by 0.3 for an early metal's d and 0.7 for a metal's p."}, "notes": ["Our DFT code projects the states on free atoms' orbitals, made orthogonal by Löwdin's method, and our own script averages over energy, so counts and shares are approximate.", "A shell's centre is the mean energy of the middle 80% of its filled states, over all its element's atoms, and its marks are the means around their 10% and 90% points. Its count includes its share of the bonds, so a formally empty shell has one too.", "Energies are from the valence-band top, and states are counted down to −12 eV, or −17 for Y 4d, Sn 5s, Sn 5p and S 3p. A shell may have gaps between its marks, so its centre is a mean and needn't be a level. Weight in a distant band can pull a mark far out, and the centre too.", "The shares of the highest filled and the lowest empty state are means over any states that are degenerate with them. Those within 0.3 eV can differ, since a flatter band nearby can outweigh that state.", "The rest of the states lies in shells that aren't named, such as most elements' outer s, or in no orbital, as between the atoms. Most metals' empty p shells aren't projected on, so their neighbours' counts and shares take in part of that weight.", "The d shell of Y is wide enough to take in part of the neighbours' states, so its weight in the filled states can be too high.", "These states are calculated without spin–orbit coupling, which would split Sn 5p.", "The remaining notes are on the crystal's structure and ground state.", "r²SCAN can choose the wrong magnetic order, or give one to a crystal that really has none."], "caution": "The crystal's structure or ground state is in some doubt; see the notes after the results.", "structure": {"cell": {"a": 9.696, "c": 6.235}, "sites": [["Y", "3d", 0.1541, 0.3581, 0], ["Y", "3d", 0.3632, 0.2098, 0.5124], ["Mn", "1a", 0, 0, 0.328], ["Sn", "1b", "1/3", "2/3", 0.4386], ["Sn", "1c", "2/3", "1/3", 0.9504], ["S", "1b", "1/3", "2/3", 0.8204], ["S", "1c", "2/3", "1/3", 0.3305], ["S", "3d", 0.1105, 0.2503, 0.5842], ["S", "3d", 0.0819, 0.5596, 0.2591], ["S", "3d", 0.2498, 0.1375, 0.1055], ["S", "3d", 0.5199, 0.0817, 0.7702]], "relaxed_in": "r²SCAN", "starting_structure": "a guess, made by putting other elements into a known structure and scaling its cell"}, "values": {"filled_shells": {"Y 4d": {"electrons_per_atom": 1.7, "centre_eV": null, "lower_mark_eV": null, "upper_mark_eV": -1.5}, "Mn 3d": {"electrons_per_atom": 5.3, "centre_eV": -2.56, "lower_mark_eV": -4.0, "upper_mark_eV": -0.5}, "Sn 5s": {"electrons_per_atom": 1.2, "centre_eV": -8.92, "lower_mark_eV": -14.0, "upper_mark_eV": -5.5}, "Sn 5p": {"electrons_per_atom": 1.9, "centre_eV": null, "lower_mark_eV": null, "upper_mark_eV": -2.4}, "S 3p": {"electrons_per_atom": 4.8, "centre_eV": -2.73, "lower_mark_eV": -4.7, "upper_mark_eV": -1.2}}, "shares_within_0.3_eV_of_the_valence_band_top_percent": {"S 3p": 57, "Mn 3d": 31, "Y 4d": 7, "the rest": 4}, "shares_within_0.3_eV_of_the_conduction_band_bottom_percent": {"S 3p": 32, "Sn 5s": 26, "Y 4d": 25, "Mn 3d": 4, "Sn 5p": 3, "the rest": 10}, "shares_of_the_highest_filled_state_percent": {"S 3p": 60, "Mn 3d": 30, "Y 4d": 7, "the rest": 3}, "shares_of_the_lowest_empty_state_percent": {"S 3p": 33, "Sn 5s": 30, "Y 4d": 20, "Sn 5p": 4, "the rest": 12}}, "ground_state": {"method": "r²SCAN", "program": "our DFT code", "energy_above_hull_meV_per_atom": 29, "magnetic_order": "antiferromagnetic"}, "notes_on_the_results": {"notes": ["Part of Y 4d lies far down, among the s bands, which pull its lower mark down to −12.3 eV, and can pull its centre too, which comes out at −3.96 eV, so neither is given as a value.", "Part of Sn 5p lies far down, among the s bands, which pull its lower mark down to −13.0 eV, and can pull its centre too, which comes out at −6.54 eV, so neither is given as a value.", "The remaining notes are on the crystal's structure and ground state.", "The crystal's relaxation moved far from the starting structure.", "Without a U, the gap in r²SCAN of a compound with moments on an open d shell can be several times too narrow."]}, "run_times": {"this_property": ["Our DFT code, r²SCAN single point with density of states (46 atoms, 3×3×3 k-mesh, 245-point k-mesh for the density of states, spin-polarised): 6.2 min on 16 vCPUs (AMD EPYC)."]}}